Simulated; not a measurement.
{"formula": "YInPo2", "space_group": "R-3m", "property": "Bader charges", "method": {"name": "r²SCAN+rVV10, with Bader's analysis of the density", "program": "our DFT code", "known_error": "In our tests on over 100 crystals, our DFT code's and VASP's mean charges of an element differed by 0.01 e in the median, and by about 0.3 e at most, in perchlorates, where our DFT code's match a calculation with all the electrons."}, "notes": ["A Bader charge is not an oxidation state: in a salt it's usually smaller, and in an alloy it also counts how the atoms share the space.", "Our own script averages the atoms' charges, and gives any maximum of the density on a bond between two like atoms of a non-metal or metalloid to those atoms.", "Electrons between the atoms, as in an electride, count as an atom's unless the density has a maximum there.", "The values leave out spin–orbit coupling.", "The remaining notes are on the crystal's structure and ground state.", "Nearly all the compounds of Po from which the hull is built are copies of like elements' compounds, so a missing competing phase is likelier than usual."], "caution": "The crystal's structure or ground state is in some doubt; see the notes after the results.", "structure": {"cell": {"a": 4.477, "c": 24.45}, "sites": [["Y", "3a", 0, 0, 0], ["In", "3b", 0, 0, 0.5], ["Po", "6c", 0, 0, 0.2579]], "relaxed_in": "r²SCAN+rVV10", "starting_structure": "a guess, made by putting other elements into another crystal's structure, with its cell estimated from like compounds, by learned potentials and a fit to DFT's volumes"}, "values": {"mean_charges_e": {"Y": 1.76, "In": 0.49, "Po": -1.13}, "mean_basin_volumes_Å3": {"Y": 17.6, "In": 30.4, "Po": 46.7}}, "ground_state": {"method": "r²SCAN+rVV10", "program": "our DFT code", "energy_above_hull_meV_per_atom": 25, "magnetic_order": "none"}, "notes_on_the_results": {"notes": ["The remaining notes are on the crystal's structure and ground state.", "The ground state's bands, in r²SCAN+rVV10, touch or overlap only slightly, and that functional can close a real gap.", "Spin–orbit coupling takes the ground state's density of states at the Fermi level from 0.02 to 0.13 per eV per atom."]}, "run_times": {"this_property": ["Our DFT code, r²SCAN+rVV10 single point with Bader charges (4 atoms, 1,728 k-points): 59 s on 4 vCPUs (Intel Xeon)."]}}